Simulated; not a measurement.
{"title": "Diffusion of Cu through Ti₅Si₃, as an interstitial", "series": ["Cu in silicides, between the sites", "Guests in Ti₅Si₃, between the sites"], "method": "Plane-wave PAW DFT in our DFT code, in a neutral periodic cell of the ideal crystal, of fixed size, at 0 K, with no zero-point energy or spin–orbit coupling. The learned potential PET-OMat-S 1.0 proposed starting structures, and gives none of the values. r²SCAN relaxed them with quicker settings: a 2×2×2 k-mesh, a smearing of 0.2 eV, coarser grids, larger cores for a host's late metals, and plane waves that fade out around 390 eV. r²SCAN's energies are single points at those structures, on a 5×5×5 mesh (interpolated from a coarser one) with that cutoff at 450 eV and a search for lower electronic and magnetic states, and are extrapolated from a smearing of 0.1 eV to none. PBEsol, RPBE and optB86b-vdW gave single points on the coarse mesh, with spin only where r²SCAN has moments and with those structures stretched to each one's own lattice, and take r²SCAN's correction for the mesh.", "search": "The potential found 6 forms and tried 22 paths between them. r²SCAN then made 9 relaxations, screened the saddles that could matter by single points, and made 2 climbing-image elastic bands, from bent starts. No saddle's vibrations were calculated. The search lets the guest push out a host atom that stays near, but adds no other defect to the ideal crystal. This is diffusion through the perfect lattice, while in a real film grain boundaries are often much faster.", "definitions": "The migration barrier is the highest saddle of the lowest path found on which the guest can travel without end, over the defect's lowest form. The highest saddle over the guest's own element is the solution energy plus the barrier. The guest comes from face-centred cubic Cu. A relaxation volume is by how much the defect would swell the crystal at a fixed shape (which the bulk modulus also assumes), and directions are on the conventional cell's three axes.", "known_errors": "Interstitials' barriers in compounds haven't been checked against measurements. In tests, a final mesh 1.6 times as dense moved 9 barriers by 0.01 eV on average (0.4% of their size, and 0.03 eV at most), and 21 vacancies' formation energies by 0.03 eV on average (1.4% of their size, and 0.13 eV at most). Cells of twice the size moved 14 barriers by 0.09 eV on average (3.0% of their size, and 0.39 eV at most), and 12 vacancies' formation energies by 0.07 eV on average (2.3% of their size, and 0.29 eV at most). VASP in our DFT code's place moved 7 barriers by 0.01 eV on average (0.3% of their size, and 0.02 eV at most), and 4 vacancies' formation energies by 0.01 eV on average (0.3% of their size, and 0.02 eV at most). The search can miss a lower path or form. Of 53 routes that a test searched again, twice as hard and with other potentials, 4 ended with a saddle or a resting form over 0.1 eV lower, and 2 with one that much higher, by up to 23% of the barrier. ", "host": {"name": "Ti₅Si₃", "structure": "Mn₅Si₃ type", "space_group": "P6_3/mcm (193)", "r²SCAN lattice constants, Å": [7.444, 7.444, 5.113], "r²SCAN bulk modulus, GPa": 148, "supercell": "144 sites, at least 12.89 Å from their images", "formation energy, eV per atom": {"r²SCAN": -0.81, "PBEsol": -0.84, "RPBE": -0.75, "optB86b-vdW": -0.78}, "r²SCAN chemical potentials, in eV from the pure elements'": {"Ti-rich": {"Ti": 0.0, "Si": -2.17}, "Si-rich": {"Ti": -1.3, "Si": 0.0}}}, "values": {"migration barrier, eV": {"r²SCAN": 0.15, "PBEsol": 0.2, "RPBE": 0.26, "optB86b-vdW": 0.22}, "solution energy, eV": {"r²SCAN": 1.38, "PBEsol": 1.26, "RPBE": 1.31, "optB86b-vdW": 1.19}, "highest saddle over the guest's own element, eV": {"r²SCAN": 1.54, "PBEsol": 1.46, "RPBE": 1.57, "optB86b-vdW": 1.4}, "directions": "That barrier is for travel along [0 0 1] or any equivalent.", "migration barrier in all three dimensions, eV": {"r²SCAN": 2.7, "PBEsol": 2.72, "RPBE": 2.58, "optB86b-vdW": 2.75}, "agreement": "r²SCAN, PBEsol, RPBE and optB86b-vdW put the migration barrier from 0.15 to 0.26 eV, a spread of 73% of r²SCAN's value."}, "rates": {"about": "Each is log₁₀ of a rate in s⁻¹, as ν exp(−E/kT) with that functional's energy. ν is 1.6 THz, the frequency in a sine-shaped well of the limiting hop's r²SCAN height, length and mass. That leaves out the entropy and the number of equivalent hops, which can add two or more decades, and an error of 0.1 eV is 0.75 decades at 400 °C. Where the barrier is under a few kT, this law doesn't hold.", "one interstitial's passages over the highest saddle": {"100 °C": {"r²SCAN": 10.1, "PBEsol": 9.5, "RPBE": 8.7, "optB86b-vdW": 9.2}, "400 °C": {"r²SCAN": 11.0, "PBEsol": 10.7, "RPBE": 10.3, "optB86b-vdW": 10.6}, "800 °C": {"r²SCAN": 11.5, "PBEsol": 11.3, "RPBE": 11.0, "optB86b-vdW": 11.2}}}, "the lowest form, in r²SCAN": {"form": "The guest lies off the sites, 2.13 Å from the nearest.", "guest's nearest atoms' distances, Å": {"Ti": [2.38, 2.4, 2.4, 2.48, 2.48, 2.51], "Si": [2.98, 3.09]}, "guest's moment, μB": 0.0, "relaxation volume, Å³": 12.2, "atoms around the guest (x y z from it, Å)": "Ti -0.93 1.62 1.47; Ti -1.94 -0.17 -1.40; Ti 1.12 1.60 -1.40; Ti -0.89 -1.87 1.37; Ti 2.06 -0.16 1.37; Ti 1.06 -1.84 -1.33; Si -1.36 2.35 -1.23; Si -2.81 -0.14 1.27; Si 1.53 2.37 1.27; Si -1.38 -2.67 -1.25; Si 3.00 -0.14 -1.25; Si 1.55 -2.68 1.28"}, "the highest saddle, in r²SCAN": {"on a hop in which": "the guest moves 2.53 Å", "guest's nearest atoms' distances, Å": {"Ti": [2.22, 2.22, 2.22], "Si": [2.87, 2.87, 2.88]}, "guest's moment, μB": 0.0, "relaxation volume, Å³": 12.8, "atoms around the guest (x y z from it, Å)": "Ti -1.11 1.92 0.00; Ti -1.11 -1.93 0.00; Ti 2.22 0.00 0.00; Si -2.87 0.00 0.00; Si 1.44 2.49 0.00; Si 1.44 -2.49 0.00; Ti -1.86 0.00 2.52; Ti 0.93 1.61 2.52; Ti -1.86 0.00 -2.52; Ti 0.93 1.61 -2.52; Ti 0.93 -1.61 2.52; Ti 0.93 -1.61 -2.52"}, "path": {"about": "Energies here are r²SCAN's with the quicker settings, over form A, which is the lowest with the final ones. These hops can be repeated without end, and each round advances the guest by 2.56 Å along [0 0 1] on average.", "forms": {"A": {"energy, eV": 0.0, "form": "The guest lies off the sites, 2.13 Å from the nearest."}}, "hops": [{"from": "A", "to": "A", "in which": "the guest moves 2.53 Å", "top, eV": 0.21}]}, "run_times": ["r²SCAN relaxation of the perfect supercell, in our DFT code (144 atoms): 132 s on 16 vCPUs (AMD EPYC).", "r²SCAN single points at the full cutoff, on the fine mesh with a search for lower electronic states, and on the coarse mesh, in our DFT code, 4 runs (144 to 145 atoms): 1,451 to 3,675 s each on 32 vCPUs (AMD EPYC).", "single points in PBEsol, RPBE, optB86b-vdW, in our DFT code, 2 runs (144 to 145 atoms): 262 to 2,413 s each on 8 vCPUs (AMD EPYC).", "relaxations of a reference crystal or molecule in each functional, in our DFT code, 8 runs (1 to 16 atoms): 6 to 35 s each on 8 vCPUs (AMD EPYC).", "a search for forms and paths with the learned potential PET-OMat-S 1.0, which only proposes structures (145 atoms): 760 s on 8 vCPUs (AMD EPYC).", "a stretch of the search for the lowest path, which is many r²SCAN relaxations and elastic bands, in our DFT code (145 atoms): 2,430 s on 16 vCPUs (AMD EPYC)."]}